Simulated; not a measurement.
{"formula": "Fr2NaLaBr6", "space_group": "Fm-3m", "property": "Bader charges", "method": {"name": "r²SCAN+rVV10, with Bader's analysis of the density", "program": "our DFT code", "known_error": "In our tests on over 100 crystals, our DFT code's and VASP's mean charges of an element differed by 0.01 e in the median, and by about 0.3 e at most, in perchlorates, where our DFT code's match a calculation with all the electrons."}, "notes": ["A Bader charge is not an oxidation state: in a salt it's usually smaller, and in an alloy it also counts how the atoms share the space.", "Our own script averages the atoms' charges, and gives any maximum of the density on a bond between two like atoms of a non-metal or metalloid to those atoms.", "The values leave out spin–orbit coupling.", "The remaining notes are on the crystal's structure and ground state.", "Nearly all the compounds of Fr from which the hull is built are copies of like elements' compounds, so a missing competing phase is likelier than usual.", "The gap of a halide in r²SCAN+rVV10 is typically 25 to 35% too narrow, by our tests.", "With spin–orbit coupling a gap in r²SCAN+rVV10 is usually too narrow, so it needn't be nearer the real one than the gap without."], "structure": {"cell": {"a": 11.5}, "sites": [["Fr", "8c", 0.25, 0.25, 0.25], ["Na", "4a", 0, 0, 0], ["La", "4b", 0.5, 0.5, 0.5], ["Br", "24e", 0.2474, 0, 0]], "relaxed_in": "r²SCAN+rVV10", "starting_structure": "a guess, made by putting other elements into another crystal's structure, with its cell estimated from like compounds, by learned potentials and a fit to DFT's volumes"}, "values": {"mean_charges_e": {"Fr": 0.88, "Na": 0.87, "La": 1.99, "Br": -0.77}, "mean_basin_volumes_Å3": {"Fr": 46.7, "Na": 8.9, "La": 21.0, "Br": 42.6}}, "ground_state": {"method": "r²SCAN+rVV10", "program": "our DFT code", "energy_above_hull_meV_per_atom": 4, "magnetic_order": "none"}, "run_times": {"this_property": ["Our DFT code, r²SCAN+rVV10 single point with Bader charges (10 atoms, 5×5×5 k-mesh): 33 s on 4 vCPUs (Intel Xeon)."]}}